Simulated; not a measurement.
{"formula": "AgHgAt2", "space_group": "P-1", "property": "orbital make-up of the electronic states", "method": {"name": "r²SCAN+rVV10, with Löwdin's projections of the states", "program": "our DFT code", "known_error": "In our tests on 61 crystals, our DFT code and VASP agreed within 0.05 eV on a centre and 1 point on a share nine times in ten, but another choice of orbitals often changes a share by 10 to 60% of itself, and typically moves a centre by 0.1 eV, or by 0.3 for an early metal's d and 0.7 for a metal's p."}, "notes": ["Our DFT code projects the states on free atoms' orbitals, made orthogonal by Löwdin's method, and our own script averages over energy, so counts and shares are approximate.", "A shell's centre is the mean energy of the middle 80% of its filled states, over all its element's atoms, and its marks are the means around their 10% and 90% points. Its count includes its share of the bonds, so a formally empty shell has one too.", "Energies are from the valence-band top, and states are counted down to −12 eV, or −17 for Hg 5d and At 6p. A shell may have gaps between its marks, so its centre is a mean and needn't be a level. Weight in a distant band can pull a mark far out, and the centre too.", "The shares of the highest filled and the lowest empty state are means over any states that are degenerate with them. Those within 0.3 eV can differ, since a flatter band nearby can outweigh that state.", "These states are calculated without spin–orbit coupling, which would split At 6p and Hg 5d.", "The remaining notes are on the crystal's structure and ground state.", "Nearly all the compounds of At from which the hull is built are copies of like elements' compounds, so a missing competing phase is likelier than usual.", "Spin–orbit coupling, left out unless a result names it, is strong in At. In our r²SCAN tests it raised four astatides' formation energies by 0.2 eV per At atom, lowered KAtF₄'s by as much, and narrowed the astatides' gaps by up to 0.9 eV.", "The gap in r²SCAN+rVV10 is typically 20 to 30% too narrow, by our tests.", "With spin–orbit coupling a gap in r²SCAN+rVV10 is usually too narrow, so it needn't be nearer the real one than the gap without."], "caution": "Some of these results are doubtful; see the notes after them.", "values": {"filled_shells": {"Ag 4d": {"electrons_per_atom": 9.9, "centre_eV": -3.46, "lower_mark_eV": -4.3, "upper_mark_eV": -1.9}, "Hg 5d": {"electrons_per_atom": 10.0, "centre_eV": -6.47, "lower_mark_eV": -7.5, "upper_mark_eV": -6.0}, "At 6p": {"electrons_per_atom": 5.4, "centre_eV": -2.01, "lower_mark_eV": -4.3, "upper_mark_eV": -0.5}}, "shares_within_0.3_eV_of_the_valence_band_top_percent": {"At 6p": 79, "Ag 4d": 15, "the rest": 6}, "shares_within_0.3_eV_of_the_conduction_band_bottom_percent": {"At 6p": 36, "Hg 5d": 3, "Ag 4d": 1, "the rest": 60}, "shares_of_the_highest_filled_state_percent": {"At 6p": 78, "Ag 4d": 13, "the rest": 9}, "shares_of_the_lowest_empty_state_percent": {"At 6p": 35, "Hg 5d": 3, "Ag 4d": 2, "the rest": 61}}, "structure": {"cell": {"a": 4.587, "b": 7.901, "c": 8.597, "alpha": 89.26, "beta": 74.57, "gamma": 72.55}, "sites": [["Ag", "2i", 0.1824, 0.1144, 0.0183], ["Hg", "2i", 0.3681, 0.8804, 0.5613], ["At", "2i", 0.049, 0.6356, 0.6893], ["At", "2i", 0.2809, 0.7686, 0.1691]], "relaxed_in": "r²SCAN+rVV10", "starting_structure": "a guess, made by putting other elements into another crystal's structure, with its cell estimated from like compounds, by learned potentials and a fit to DFT's volumes"}, "ground_state": {"method": "r²SCAN+rVV10", "program": "our DFT code", "energy_above_hull_meV_per_atom": 4, "magnetic_order": "none"}, "notes_on_the_results": {"notes": ["The rest of the states lies in shells that aren't named, such as most elements' outer s, or in no orbital, as between the atoms. At the conduction-band bottom it is so large that the named shells are a poor description. Most metals' empty p shells aren't projected on, so their neighbours' counts and shares take in part of that weight."]}, "run_times": {"this_property": ["Our DFT code, r²SCAN+rVV10 single point with density of states (8 atoms, 72 k-points, 728-point k-mesh for the density of states): 82 s on 16 vCPUs (Intel Xeon)."]}}